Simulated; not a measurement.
{"property": "segregation of a dopant, solute or vacancy to a planar fault", "host": "Rh", "host_structure": "fcc", "fault": "top of the slip by 1/6[1 1 -2] on (1 1 1)", "guest": "Pd on a site of Rh", "series": ["Guests on sites of Rh at the top of the slip by 1/6[1 1 -2] on (1 1 1) in fcc Rh"], "definition": "A segregation energy is that of the cell with the guest at a site, less that with it at the reference, 9.9 Å from the fault's middle. A negative one means that the fault binds the guest. The crystal has slipped by 0.56 of the vector, where its energy is highest, so a negative one lowers the barrier to slip.", "method": "r²SCAN, with plane waves and PAW, in a fixed periodic cell of 120 sites, in which the faults lie 22 Å apart and the guest 9.3 Å from its images. The learned potential PET-MAD, which knows no charge, relaxed 15 starts, with the guest or its neighbours pushed off each site. r²SCAN relaxed every atom, from each ideal site, keeping each start's symmetry, with each atomic plane's centre held sideways. The plane waves faded out smoothly about a cutoff of 450 eV, with Gaussian smearing of 0.2 eV, and energies are taken to zero width. It was relaxed on 4×4×1 k-points, and its energy is on 7×7×2. The DFT code's search for lower electronic states ran on each final structure, on the coarser mesh, and included magnetic ones. PBEsol and RPBE repeated the main sites as single points on r²SCAN's structures, at 360 and 360 eV. The structures were scaled by 0.995 for PBEsol and 1.014 for RPBE, which brings the pure host to that functional's own volume. There is no spin–orbit coupling, and no vibration or temperature. Neighbours are listed out to 3.28 Å, or to 1.22 times the nearest one's distance if that is more.", "known_errors": "These segregation energies haven't been checked against measurements. Wider or longer cells, or denser k-meshes, moved the energies of ten substitutional solutes in nonmagnetic elemental metals by 0.005 eV (5%) on average, and at most by 0.02. Larger cells weren't tried in compounds. A search with three times the starts and no symmetry changed one of 13 cases drawn at random, none of them an interstitial, by over 0.01 eV. That was Ni in TiN, by 0.06, which can leave its site in several directions. A metal's expansion is an estimate, corrected by the finer mesh's stress and a guessed stiffness, and can differ by 0.05 Å from its relaxed structure's.", "segregation_energy_on_the_site_nearest_the_fault's_middle_eV": {"r2SCAN": -0.113, "PBEsol": -0.109, "RPBE": -0.102}, "agreement": "The methods agree on the sign. They span 0.011, or 10% of their mean size.", "sites": [{"height_ang": -1.14, "segregation_energy_eV": {"r2SCAN": -0.113, "PBEsol": -0.109, "RPBE": -0.102}, "r2SCAN": {"without_the_guest": {"neighbours_ang": "2 Rh at 2.649, 3 Rh at 2.680, 6 Rh at 2.688, 1 Rh at 3.193", "bader_charge_e": -0.01}, "neighbours_ang": "2 Rh at 2.663, 2 Rh at 2.698, 6 Rh at 2.712, 1 Rh at 2.731, 1 Rh at 3.177", "move_off_the_site_ang": 0.02, "bader_charge_e": -0.1, "segregation_on_the_coarser_mesh_eV": -0.107}}, {"height_ang": -3.32, "segregation_energy_eV": {"r2SCAN": 0.023, "PBEsol": 0.027, "RPBE": 0.023}, "r2SCAN": {"without_the_guest": {"neighbours_ang": "3 Rh at 2.680, 9 Rh at 2.687", "bader_charge_e": 0.01}, "neighbours_ang": "9 Rh at 2.703, 3 Rh at 2.710", "move_off_the_site_ang": 0.01, "bader_charge_e": -0.08, "segregation_on_the_coarser_mesh_eV": 0.023}}, {"height_ang": -5.52, "segregation_energy_eV": {"r2SCAN": 0.02}, "r2SCAN": {"without_the_guest": {"neighbours_ang": "12 Rh at 2.687", "bader_charge_e": 0.0}, "neighbours_ang": "8 Rh at 2.706, 4 Rh at 2.711", "move_off_the_site_ang": 0.0, "bader_charge_e": -0.09, "segregation_on_the_coarser_mesh_eV": 0.017}}, {"height_ang": -7.71, "segregation_energy_eV": {"r2SCAN": 0.004}, "r2SCAN": {"without_the_guest": {"neighbours_ang": "12 Rh at 2.688", "bader_charge_e": 0.0}, "neighbours_ang": "7 Rh at 2.707, 5 Rh at 2.711", "move_off_the_site_ang": 0.0, "bader_charge_e": -0.09, "segregation_on_the_coarser_mesh_eV": 0.001}}, {"height_ang": -9.91, "role": "the reference", "stands_at_eV": 0.0, "r2SCAN": {"without_the_guest": {"neighbours_ang": "12 Rh at 2.688", "bader_charge_e": 0.0}, "neighbours_ang": "9 Rh at 2.708, 3 Rh at 2.711", "move_off_the_site_ang": 0.0, "bader_charge_e": -0.09}}], "change_in_the_fault's_energy_for_each_percent_of_those_sites_mJ_per_m2": {"about": "It's an estimate for dilute guests spread at random, with no segregation. One part sums the energies on the 6 atomic planes of Rh nearest the fault, and is uncertain by about 0.8, from the reference alone. The other is from the fault's own stress, as each per cent changes the lattice by +0.027%, taken as alike along all axes.", "r2SCAN": -3.7, "its_parts": {"from_the_sites": -3.6, "from_the_lattice": -0.1}}, "relaxation_volume_at_the_reference_from_the_cell's_pressure_r2SCAN_ang3": 1.1, "clean_fault_r2SCAN": {"energy_mJ_per_m2": 496, "expansion_along_the_normal_ang": 0.06, "volume_for_each_site_ang3": 13.77}, "perfect_crystal_r2SCAN": {"space_group": "Fm-3m (225)", "unstrained_cell_to_which_the_indices_refer": {"a_ang": 3.801, "b_ang": 3.801, "c_ang": 3.801, "alpha": 90.0, "beta": 90.0, "gamma": 90.0}, "bulk_modulus_at_fixed_shape_and_sites_GPa": 281}, "structures_r2SCAN": {"about": "The atoms are those nearest the guest, in Å from it, with z along the fault's normal.", "cell_ang": [[8.063, -4.655, 0.0], [0.0, 9.311, 0.0], [-0.591, 1.21, 22.007]], "at_a_height_of_-1.14_ang": ["Pd 0.000 0.000 0.000", "Rh -0.608 1.217 2.289", "Rh 0.750 -1.135 2.289", "Rh 1.343 2.340 -0.020", "Rh 2.698 -0.006 -0.020", "Rh -0.011 1.557 -2.220", "Rh 1.343 -0.787 -2.220", "Rh 1.343 -2.355 -0.019", "Rh -1.367 2.341 -0.019", "Rh -1.360 -2.347 -0.023", "Rh -2.713 -0.005 -0.024", "Rh -1.364 -0.788 -2.231", "Rh -1.940 -1.119 2.253", "Rh 2.083 1.203 2.256", "Rh 2.674 1.544 -2.204", "Rh -0.007 -3.103 -2.202", "Rh -2.690 1.545 -2.201", "Rh -0.598 -3.448 2.259", "Rh -3.285 1.207 2.259", "Rh 0.743 3.533 2.260", "Rh 3.431 -1.122 2.261", "Rh -0.601 -0.347 4.446", "Rh 2.091 -3.453 2.264", "Rh -1.945 3.536 2.264", "Rh 4.022 2.322 -0.022", "Rh -0.009 4.648 -0.021", "Rh 4.021 -2.332 -0.021", "Rh 4.026 -0.782 -2.208", "Rh -1.351 3.877 -2.208", "Rh 2.682 -3.108 -2.207"], "at_the_reference": ["Pd 0.000 0.000 0.000", "Rh -1.353 -2.343 0.000", "Rh 1.353 -2.343 0.000", "Rh -2.706 0.000 0.000", "Rh 1.353 2.344 0.000", "Rh 2.707 0.001 0.000", "Rh -1.353 2.344 0.000", "Rh 1.354 -0.781 -2.214", "Rh 0.000 -1.563 2.214", "Rh 0.000 1.564 -2.214", "Rh 1.355 0.783 2.214", "Rh -1.354 0.782 2.214", "Rh -1.354 -0.781 -2.214", "Rh 2.683 1.550 -2.193", "Rh -2.683 -1.549 2.193", "Rh 0.000 -3.098 -2.193", "Rh 2.683 -1.549 2.193", "Rh -2.683 1.549 -2.193", "Rh 0.000 3.099 2.193", "Rh -4.032 -2.327 0.000", "Rh 0.000 -4.655 0.000", "Rh -4.032 2.328 0.000", "Rh -2.690 -3.104 -2.197", "Rh 1.343 -3.882 2.197", "Rh 2.691 -3.103 -2.197", "Rh -4.033 0.779 2.197", "Rh 2.690 3.104 2.198", "Rh 4.034 -0.778 -2.197", "Rh -1.343 3.882 -2.197", "Rh -2.690 3.104 2.197"]}, "run_times": ["r²SCAN relaxation of the perfect crystal, in the DFT code (1 atoms): 13 s on 8 vCPUs (AMD EPYC).", "r²SCAN single points of the perfect crystal, in the DFT code (10 atoms): 175 s on 8 vCPUs (AMD EPYC).", "r²SCAN relaxations and single points along a slip, in the DFT code, 2 runs (10 atoms): 179 to 1,861 s each on 16 vCPUs (AMD EPYC).", "a search of a guest's sites and forms on the learned potential PET-MAD (120 atoms): 36 s on 16 vCPUs (AMD EPYC).", "r²SCAN runs of the wide cell without a guest, in the DFT code, 2 runs (120 atoms): 190 to 1,125 s each on 16 vCPUs (AMD EPYC).", "r²SCAN relaxation and single point of a guest at one site, in the DFT code, 5 runs (120 atoms): 2,388 to 5,298 s each on 16 vCPUs (Intel Xeon).", "PBEsol search for the perfect crystal's volume, in the DFT code (1 atoms): 7 s on 8 vCPUs (AMD EPYC).", "PBEsol single points on r²SCAN's structures, in the DFT code, 3 runs (120 atoms): 1,558 to 2,243 s each on 16 vCPUs (Intel Xeon).", "RPBE search for the perfect crystal's volume, in the DFT code (1 atoms): 8 s on 8 vCPUs (AMD EPYC).", "RPBE single points on r²SCAN's structures, in the DFT code, 3 runs (120 atoms): 1,508 to 1,666 s each on 16 vCPUs (Intel Xeon)."]}